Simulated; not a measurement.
{"subject": "The ideal tensile strength of the Σ7 (321)[-111] symmetric tilt boundary of W (bcc), with P as an interstitial", "series": ["Tensile strength of the Σ7 (321)[-111] symmetric tilt boundary of W (bcc) with guests, at 2.7 atoms per nm²", "Tensile strength of grain boundaries of W (bcc) with P"], "method": "Plane-wave PAW DFT in VASP 6.6.1 (our patched build, which its runs name), at 0 K, without vibrations or spin–orbit coupling. A periodic bicrystal is stretched along its boundaries' normal, with its width held at the bulk's and no shear strain, and its atoms are relaxed at each step. The strength is the highest normal stress on that path. r²SCAN, PBEsol and RPBE each have a path of their own, on their own lattice and with their own random shaking. The cell is too small for a crack or a dislocation to start locally, so this is an ideal strength, far above a real one. The cell has 60 sites, is 5.5 Å across at its narrowest, and has two equivalent boundaries about 13 Å apart. Their starting form was proposed by a search on potentials, relaxed by DFT in our DFT code, and scaled to VASP's lattice. Strains count from that clean cell's height. Each boundary has one P atom for every 0.38 nm², started at the site that was lowest for it in a wider cell, though another may be lower at this coverage. Whether so much would gather there isn't tested. A large guest's path starts compressed, and that of a small one on a site may start stretched. The clean boundary is pulled in the same cell, which may be wider than its smallest repeat, and so weaker. The steps are of 3% strain, until the stress has fallen by a fifth, or for three steps after its highest. A bicrystal goes on past such a fall while it has slid more than it has opened, and for up to six steps after its highest while its stress is rising again. Two more, of 1.5% and 0.75%, then start from the highest point so far, and from any earlier peak that it fell a fifth from. Each step's start is shaken by 0.02 Å, and relaxed without symmetry, by an optimiser of ours, to 0.008 eV/Å, or until its stress is 30% under the highest. So a stress that is marked as not fully relaxed shows only where we stopped, and might have fallen to nothing. No test for saddles follows, and the highest point usually lies slightly past an instability. The datasets are P and W_sv, the cutoff is 450 eV, and the Gaussian smearing is 0.15 eV. The bicrystal's mesh is 5×4×1. Stresses are corrected for the basis's own (Pulay) stress, which was found from the bulk's energies, and is +0.1 GPa in r²SCAN. The k-points that are listed for the lattice's runs are counted before the crystal's symmetry reduced them. The paths have no spin. r²SCAN's highest point is also solved from a start with parallel moments on its transition metals, though a rough first run in PBEsol can remove weak ones.", "known_errors": "In our tests, other shaking and a finer k-mesh changed 15 strengths of six boundaries by a median 2%, but one by over 10% (Cu with Bi), and moved Cu's stresses before the peak by up to 9% of its strength, and Al's by about 5%. Merely rerunning an Ir boundary that rearranges changed its strength by up to 12%. Doubling the cell's narrow side lowered the strength of Mo's Σ5 (310) by 11%, and made the Σ3 (111) of Mo and W give way sooner too, but didn't change that of NiAl's Σ5 (310). A second code, our DFT code, with the unstretched cell's height and shear relaxed, gave seven r²SCAN strengths from 5% lower to 0.5% higher. ", "lab_check": "This sort passed its lab check, of the sign of a guest's effect in metals, but with no margin. By the median of two or three boundaries, r²SCAN had the right sign for 36 of 37 pairs of guest and metal that mechanical tests find embrittled, and for 4 of 6 that they find strengthened. Three of those six changes are within 2% of zero, and it wrongly has Th weaken Ir by about 30%. Two more pairs had too few values. Most of the measurements are loose, and the strengths' sizes are unchecked.", "the_clean_boundary": {"strain_percent_and_stress_GPa": {"r²SCAN": [[0.0, -0.2], [3.0, 11.9], [6.0, 21.7], [9.0, 29.0], [10.5, 31.8], [11.25, 33.0], [12.0, 18.4, "not fully relaxed"], [15.0, 18.1, "not fully relaxed"], [18.0, 19.0, "not fully relaxed"]], "PBEsol": [[0.0, -0.1], [3.0, 12.0], [6.0, 21.9], [9.0, 29.3], [10.5, 32.1], [11.25, 33.1], [12.0, 16.7, "not fully relaxed"], [15.0, 16.5, "not fully relaxed"], [18.0, 18.3, "not fully relaxed"]], "RPBE": [[0.0, -0.4], [3.0, 10.8], [6.0, 19.8], [9.0, 26.5], [10.5, 28.9], [11.25, 20.1, "not fully relaxed"], [12.0, 14.9, "not fully relaxed"], [15.0, 14.7, "not fully relaxed"], [18.0, 16.2, "not fully relaxed"]]}, "strength_GPa": {"r²SCAN": 33.0, "PBEsol": 33.1, "RPBE": 28.9}, "r²SCAN_at_the_highest_stress": {"mean_sideways_stress_GPa": 18.9, "shear_stress_on_the_plane_GPa": 0.0}, "r²SCAN_structures": {"most_stretched_bond": {"atoms": "W–W", "length_A": {"at_0_percent": 2.84, "at_the_highest_stress": 3.27}, "its_nearer_atom_from_a_boundary_A": 0.7}, "roomiest_hole": {"at_0_percent": {"radius_to_the_nearest_nucleus_A": 2.1, "that_atom's_first_distance_from_a_boundary_A": 1}, "at_the_highest_stress": {"radius_to_the_nearest_nucleus_A": 2.4, "that_atom's_first_distance_from_a_boundary_A": 1}, "at_18_percent_not_fully_relaxed": {"radius_to_the_nearest_nucleus_A": 3.2, "that_atom's_first_distance_from_a_boundary_A": 2}}, "largest_sideways_slip_between_neighbours_A": {"at_the_highest_stress": 0.2, "at_18_percent_not_fully_relaxed": 2.3}}}, "the_boundary_with_P": {"strain_percent_and_stress_GPa": {"r²SCAN": [[0.0, -10.4], [3.0, 3.2], [6.0, 14.5], [9.0, 23.5], [12.0, 29.3], [13.5, 30.5], [14.25, 30.1], [15.0, 20.1, "not fully relaxed"], [18.0, 20.2, "not fully relaxed"], [21.0, 16.2, "not fully relaxed"]], "PBEsol": [[0.0, -10.5], [3.0, 3.2], [6.0, 14.5], [9.0, 23.6], [12.0, 30.0], [15.0, 31.2], [15.75, 21.2, "not fully relaxed"], [16.5, 21.5, "not fully relaxed"], [18.0, 21.9, "not fully relaxed"], [21.0, 20.1, "not fully relaxed"], [24.0, 18.1, "not fully relaxed"]], "RPBE": [[0.0, -9.6], [3.0, 2.9], [6.0, 13.2], [9.0, 21.4], [12.0, 26.7], [13.5, 27.7], [14.25, 19.2, "not fully relaxed"], [15.0, 16.5, "not fully relaxed"], [18.0, 17.9, "not fully relaxed"], [21.0, 16.6, "not fully relaxed"]]}, "strength_GPa": {"r²SCAN": 30.5, "PBEsol": 31.2, "RPBE": 27.7}, "r²SCAN_at_the_highest_stress": {"mean_sideways_stress_GPa": 16.8, "shear_stress_on_the_plane_GPa": 0.0}, "r²SCAN_structures": {"most_stretched_bond": {"atoms": "W–W", "length_A": {"at_0_percent": 2.92, "at_the_highest_stress": 3.93}, "its_nearer_atom_from_a_boundary_A": 0.6}, "roomiest_hole": {"at_0_percent": {"radius_to_the_nearest_nucleus_A": 2.2, "that_atom's_first_distance_from_a_boundary_A": 2}, "at_the_highest_stress": {"radius_to_the_nearest_nucleus_A": 2.6, "that_atom's_first_distance_from_a_boundary_A": 1}, "at_21_percent_not_fully_relaxed": {"radius_to_the_nearest_nucleus_A": 3.3, "that_atom's_first_distance_from_a_boundary_A": 1}}, "largest_sideways_slip_between_neighbours_A": {"at_the_highest_stress": 0.5, "at_21_percent_not_fully_relaxed": 3.0}}}, "result": {"strength_GPa": {"r²SCAN": 30.5, "PBEsol": 31.2, "RPBE": 27.7}, "change_from_the_clean_boundary_percent": {"r²SCAN": -7.6, "PBEsol": -5.5, "RPBE": -4.2}, "agreement": "The methods span 11% of the highest strength. In r²SCAN, PBEsol and RPBE it's within 10% of the clean boundary, which is too close to tell."}, "structure": {"about": "The bicrystal at its highest stress, relaxed in r²SCAN, in Cartesian Å. Its boundaries began near 0.5 and 0.0 of its height.", "cell": [[5.496, 0.0, 0.0], [1.832, 6.855, 0.0], [0.0, 0.0, 29.54]], "atoms": ["W 0.36 0.96 0.75", "W 2.29 3.48 1.84", "W 6.80 5.96 2.64", "W 1.37 1.54 3.58", "W 5.93 4.00 4.50", "W 5.03 6.44 5.40", "W 2.30 2.06 6.31", "W 1.39 4.50 7.23", "W 1.39 0.11 8.14", "W 6.00 2.55 9.05", "W 5.07 5.01 9.94", "W 2.33 0.60 10.92", "W 1.44 3.06 11.80", "W 5.98 5.55 12.69", "W 0.55 1.15 13.71", "W 6.98 5.91 15.52", "W 5.06 3.39 16.61", "W 0.54 0.90 17.41", "W 5.97 5.33 18.35", "W 1.42 2.86 19.27", "W 2.31 0.42 20.17", "W 5.05 4.81 21.08", "W 5.95 2.36 22.00", "W 5.95 6.76 22.91", "W 1.34 4.31 23.82", "W 2.27 1.85 24.71", "W 5.02 6.27 25.69", "W 5.91 3.81 26.57", "W 1.36 1.32 27.47", "W 6.80 5.72 28.49", "W 3.15 0.95 0.72", "W 4.99 3.44 1.86", "W 4.07 5.97 2.60", "W 4.11 1.55 3.58", "W 3.18 4.00 4.52", "W 2.28 6.44 5.40", "W 5.04 2.05 6.31", "W 4.14 4.50 7.23", "W 4.14 0.11 8.14", "W 3.24 2.56 9.06", "W 2.32 5.02 9.95", "W 5.08 0.61 10.87", "W 4.17 3.05 11.72", "W 3.25 5.53 12.64", "W 3.34 1.05 13.65", "W 4.19 5.92 15.49", "W 2.35 3.43 16.63", "W 3.27 0.90 17.37", "W 3.23 5.32 18.35", "W 4.16 2.86 19.29", "W 5.06 0.42 20.17", "W 2.30 4.81 21.08", "W 3.21 2.36 22.00", "W 3.21 6.75 22.92", "W 4.11 4.30 23.84", "W 5.03 1.84 24.72", "W 2.27 6.25 25.64", "W 3.17 3.81 26.49", "W 4.10 1.33 27.41", "W 4.01 5.81 28.42", "P 6.25 3.66 14.39", "P 1.09 3.20 29.16"]}, "run_times": ["r²SCAN stresses of the perfect crystal, for its lattice, in VASP (1 atoms): 92 s on 16 vCPUs (Intel Xeon).", "PBEsol stresses of the perfect crystal, for its lattice, in VASP (1 atoms): 43 s on 16 vCPUs (AMD EPYC).", "RPBE stresses of the perfect crystal, for its lattice, in VASP (1 atoms): 62 s on 16 vCPUs (AMD EPYC).", "r²SCAN relaxation in VASP, 19 runs (60 to 62 atoms): 1,198 to 9,586 s each on 32 vCPUs (AMD EPYC, Intel Xeon).", "r²SCAN single point from other starting moments in VASP, 2 runs (60 to 62 atoms): 1,811 to 2,052 s each on 32 vCPUs (AMD EPYC, Intel Xeon).", "PBEsol relaxation in VASP, 20 runs (60 to 62 atoms): 776 to 2,977 s each on 32 vCPUs (AMD EPYC, Intel Xeon).", "RPBE relaxation in VASP, 19 runs (60 to 62 atoms): 968 to 7,138 s each on 32 vCPUs (AMD EPYC, Intel Xeon)."]}